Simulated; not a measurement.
{"reaction": "Ir(EtCp)(chd) + H → Ir(cyclo[CH2CHCHCHCHCH])(EtCp) + H2", "what": "Abstraction in the gas: H takes H from C.", "abbreviations": {"EtCp": "ethylcyclopentadienyl, C7H9", "chd": "1,3-cyclohexadiene, C6H8"}, "about": "One reaction of two uncharged molecules in the gas. The first is a precursor for atomic layer or chemical vapour deposition, a fragment of one or the product of its earlier exchanges, and the other a co-reactant, etchant, by-product or radical that it may meet. Such reactions run where doses overlap, and are only analogues of those on a surface. The reaction was listed by rule, so the same pair may react faster in another way, and its molecules may never have been made. Each is taken as a monomer, though some, such as BH3 and many of Al's, dimerise. Formulas show which atoms are joined, and no multiple bonds.", "method": {"program": "PySCF 2.15.1, in Gaussian basis sets with density fitting. Elements beyond Kr have scalar-relativistic core potentials, and lighter ones no relativity.", "search": "The learned potential OrbMol-v2 searched each molecule's shapes, conformers and spins. It sought the path from random guesses with the bonds half made, and by drawing the free molecules together, and followed each saddle down on both sides. Isomers of one complex are taken to interconvert freely.", "structures": "The lowest few forms of each molecule and the lowest path's saddles were relaxed in ωB97X-D3(BJ), in def2-TZVP with def2-SVP on C and H. So were that path's intermediates, and the reactants' complex and the deepest one where the potential binds them by over 34 kJ/mol, in one whole spin. That functional also gave the harmonic vibrations (by finite differences), the dipoles, the Mayer bond orders and the Hirshfeld charges, whose free atoms are spherical, spin-restricted Hartree–Fock ones.", "energies": "Single points on those structures in def2-TZVPD, with no counterpoise correction. ωB97M-V is the main method, and each molecule has the spin that is lowest in it. Open shells are unrestricted, and so is a singlet saddle, pair's complex or molecule with a partly filled d shell, where ωB97X-D3(BJ) finds that lower. Those states were tested for stability only in that functional, from which the others start. The d⁰ molecules of Cr, Ru and Os were tested too, unless a doubt says otherwise, but are taken as open shells only where all four functionals prefer that by 8 kJ/mol or more, since exact exchange favours it. Other singlet molecules are restricted and untested. r²SCAN has no exact exchange, and usually puts barriers too low. Spin–orbit coupling is left out, but for the levels of free O, OH and halogen atoms, which are from separate first-order PBE0 runs in our DFT code.", "thermal_terms": "Ideal gases at 1 bar, of rigid rotors with unscaled harmonic vibrations, each in one conformer. The entropy of modes under about 100 cm⁻¹ is damped by Grimme's formula. All the methods share these terms.", "rates": "Transition-state theory from the free reactants over each saddle, with Eckart's tunnelling. That is in series with their meeting, as hard spheres 5 Å across, and with the products' parting, by detailed balance with such a meeting (or for a single product, with its falling apart at kT/h). They're forward rates, in the limit of high pressure, with any complex in a steady state. An error of 10 kJ/mol changes one eightfold at 300 °C. The shared entropies' error can be tenfold too, and isn't in the spread."}, "known_errors": ["Against measurements on small molecules, ωB97M-V missed three of our five marks. Its reaction enthalpies are off by 7 kJ/mol on average (8%) in 27 cases with no transition metal, which passed, and by 20 (24%) in 14 with one, which missed. Its 16 rates of abstraction are off threefold on average, which passed. Its 12 other rates are off twentyfold, and their changes between like cases by 106%, which missed. The worst are its only two of transition metals: Ti(NMe2)4 with NH3 is ten million times too slow, for no known reason, and Fe(CO)4 with H2, which changes spin, 20,000 times too fast. Its 20 activation energies are off by 7 kJ/mol (42%), which missed. In that order CCSD(T), which lacks that Ti case, is off by 6%, 16%, elevenfold, eightfold and 21%. Four more cases have no calculated rate. Nearly all the rates are of silanes and germanes, and none is of Mo, W, Ru, Rh or Ir, nor of an exchange between centres, a silylation, an addition to an oxo or a transfer of O.", "In 47 random cases with a rate, most of them small, a separate search from other random starts gave one over ten times higher in 1 (2%), by 300,000 times, and over ten times lower in 2.", "DFT refines only the potential's lowest saddle for a stage, unless that fails. "], "molecules": {"Ir(EtCp)(chd)": {"spin": "singlet", "reacting_bonds": ["C–H 1.11 Å, order 0.93"], "charges_e": ["Ir +0.15", "C -0.08"], "dipole_D": 1.07, "symmetry_number": 1}, "H": {"spin": "doublet", "dipole_D": 0.0, "symmetry_number": 1}, "Ir(cyclo[CH2CHCHCHCHCH])(EtCp)": {"spin": "doublet", "charges_e": ["Ir +0.15"], "dipole_D": 1.14, "symmetry_number": 1}, "H2": {"spin": "singlet", "reacting_bonds": ["H–H 0.76 Å, order 1.00"], "dipole_D": 0.0, "symmetry_number": 2}}, "reaction_enthalpy_at_298_K_kJ_mol": {"ωB97M-V": -54.1, "PW6B95-D3(BJ)": -64.2, "PBE0-D3(BJ)": -54.0, "r²SCAN-D4": -75.7, "range": "21.7 kJ/mol, 35% of their mean size", "signs": "agree"}, "of_which_zero_point_kJ_mol": -11.9, "reaction_entropy_at_298_K_J_mol_K": 33.5, "ωB97M-V_reaction_free_energy_at_1_bar_kJ_mol": {"100 °C": -66.7, "200 °C": -70.4, "300 °C": -74.3, "400 °C": -78.2}, "paths": [{"whole_spin": "doublet", "tries": 224, "path": "The lowest found. A lower one may exist.", "stages": [{"saddle_between": "the reactants' complex and the products' complex, by descents on the potential, whose saddle is like this one", "imaginary_mode_cm-1": "1262i", "enthalpy_over_the_free_reactants_at_298_K_kJ_mol": {"ωB97M-V": 16.3, "PW6B95-D3(BJ)": 6.2, "PBE0-D3(BJ)": 1.8, "r²SCAN-D4": -14.7, "range": "31.0 kJ/mol, 318% of their mean size", "signs": "differ"}, "of_which_zero_point_kJ_mol": -6.7, "entropy_at_298_K_J_mol_K": -98.6, "parting": ["C–H 1.30 Å, order 0.52"], "forming": ["H–H 0.98 Å, order 0.45"], "charge_on_the_first_reactants_atoms_e": 0.04, "spin_on_them": 0.57, "structure_Å": "Ir 0.00 0.00 0.00; C -2.48 -1.81 2.21; H -3.03 -2.70 2.53; H -2.91 -0.94 2.74; H -2.64 -1.67 1.13; C -0.98 -1.96 2.49; H -0.60 -2.86 2.00; H -0.82 -2.10 3.58; C -0.16 -0.79 2.04; C 1.22 -0.83 1.62; H 1.81 -1.74 1.51; C 1.69 0.51 1.41; H 2.70 0.79 1.10; C 0.61 1.40 1.67; H 0.64 2.48 1.59; C -0.53 0.61 2.03; H -1.51 1.00 2.30; C 0.43 0.10 -2.06; H 1.35 0.55 -2.45; C -0.74 0.88 -1.77; H -0.77 1.96 -1.92; C -1.78 0.10 -1.14; H -2.62 0.67 -0.72; C -2.18 -1.23 -1.79; H -2.69 -1.05 -2.75; H -2.91 -1.75 -1.15; C -0.93 -2.06 -1.98; H -0.97 -3.01 -1.09; H -0.89 -2.65 -2.91; C 0.31 -1.29 -1.66; H 1.24 -1.87 -1.69; H -1.03 -3.70 -0.39"}], "lowest_complexes_found": [{"what": "the reactants' complex", "enthalpy_over_the_free_reactants_at_298_K_kJ_mol": {"ωB97M-V": -110.1, "PW6B95-D3(BJ)": -102.8, "PBE0-D3(BJ)": -104.6, "r²SCAN-D4": -124.1, "range": "21.3 kJ/mol, 19% of their mean size", "signs": "agree"}, "entropy_at_298_K_J_mol_K": -86.9, "parting": ["C–H 1.10 Å, order 0.92"], "forming": ["H–H 2.16 Å, order 0.00"], "other_bonds_between_the_two": ["Ir–H 1.59 Å, order 0.93"], "charge_on_the_first_reactants_atoms_e": 0.07, "spin_on_them": 0.98}]}], "rates": {"°C": [100, 200, 300, 400], "log10_rate_constant_cm3_per_molecule_and_s": {"ωB97M-V": [-13.4, -12.9, -12.5, -12.2], "PW6B95-D3(BJ)": [-12.1, -11.8, -11.6, -11.4], "PBE0-D3(BJ)": [-11.5, -11.4, -11.2, -11.1], "r²SCAN-D4": [-9.5, -9.8, -9.9, -10.0], "range": [3.9, 3.1, 2.6, 2.2]}, "ωB97M-V_log10_chance_per_collision": [-4.7, -4.3, -3.9, -3.7], "ωB97M-V_limited_at_300_°C_by": "a saddle", "ωB97M-V_tunnelling_factor_at_the_highest_saddle": [2.7, 1.9, 1.5, 1.4]}, "run_times": ["search over shapes, conformers and spins, with the learned potential OrbMol-v2, 2 runs (30 to 31 atoms): 199 to 228 s each on 16 vCPUs (AMD EPYC).", "ωB97X-D3(BJ) relaxations and vibrations, and single points in four functionals, in PySCF, 2 runs (30 to 31 atoms): 3,992 to 4,893 s each on 16 vCPUs (AMD EPYC).", "ωB97X-D3(BJ) relaxations and vibrations, and single points in four functionals, in PySCF, 2 runs (1 to 2 atoms): 3 to 8 s each on 4 vCPUs (AMD EPYC).", "search over shapes, conformers and spins, with the learned potential OrbMol-v2 (2 atoms): 12 s on 4 vCPUs (Intel Xeon).", "search for a reaction's path, with the learned potential OrbMol-v2, 2 runs (32 atoms): 1,107 to 1,432 s each on 16 vCPUs (AMD EPYC, Intel Xeon).", "ωB97X-D3(BJ) saddle search and vibrations, and single points in four functionals, in PySCF (32 atoms): 4,754 s on 16 vCPUs (AMD EPYC).", "ωB97X-D3(BJ) relaxation of a complex, its vibrations, and single points in four functionals, in PySCF (32 atoms): 5,299 s on 16 vCPUs (Intel Xeon)."]}